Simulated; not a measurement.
{"series": "O replaced by 2 X (1.7 per nm², or 1/3 for each (1×1) cell of the unreconstructed face), on bare rutile TiO₂(110)", "what_changes": "the halogen X", "about": "These values are gathered from the members' own records, and the series may have further members that aren't given here. A pair of members is compared in the methods that have both. The methods disagree on it if two put it in opposite orders, each by more than any stated margin, and it's otherwise too close to tell if one is within that margin. Signs are counted likewise. A percentage is null where the mean size is within the margin. Agreement between methods doesn't show that they're right.", "quantities": [{"quantity": "the mean energy of O(surface) + 2 HX(g) → 2 X(surface) + H₂O(g), in eV", "methods_and_checks": ["r²SCAN+rVV10, on the lowest structures that a search on learned potentials and DFT's relaxations found. A mean or a change counts from the starting surface. RPBE, rev-vdW-DF2 and HSE06 are single points on the r²SCAN+rVV10 structures and lattice, and of those only rev-vdW-DF2 has dispersion. The cell keeps the untreated lattice, so a modified layer can be strained. Energies have no zero-point, thermal or spin–orbit terms, and none is a barrier. These values haven't been checked against measurements."], "members": [{"member": "F", "note": "Back bonds broken in the cell, besides those of the atoms that were exchanged: 2. Added atoms that lie beneath a neighbour: 0.", "r²SCAN+rVV10": -1.99, "RPBE": -1.44, "rev-vdW-DF2": -1.74, "HSE06": -1.74}, {"member": "Cl", "note": "Back bonds broken in the cell, besides those of the atoms that were exchanged: 2. Added atoms that lie beneath a neighbour: 0.", "r²SCAN+rVV10": -1.27, "RPBE": -0.49, "rev-vdW-DF2": -1.11, "HSE06": -0.94}, {"member": "Br", "note": "Back bonds broken in the cell, besides those of the atoms that were exchanged: 2. Added atoms that lie beneath a neighbour: 0.", "r²SCAN+rVV10": -1.27, "RPBE": -0.38, "rev-vdW-DF2": -1.08, "HSE06": -0.86}], "agreement": {"margin": 0.03, "all methods": {"on_each_member's_sign": {"agree": 3, "disagree": 0}, "on_each_pair's_order": {"agree": 2, "disagree": 0, "too_close_to_tell": 1}}, "RPBE against r²SCAN+rVV10": {"on_each_member's_sign": {"agree": 3, "disagree": 0}, "on_each_pair's_order": {"agree": 2, "disagree": 0, "too_close_to_tell": 1}, "mean_difference": 0.74, "mean_absolute_difference_as_percent_of_the_mean_size": 49.0, "mean_absolute_difference_in_changes_between_members_as_percent_of_their_mean_size": 47.2}, "rev-vdW-DF2 against r²SCAN+rVV10": {"on_each_member's_sign": {"agree": 3, "disagree": 0}, "on_each_pair's_order": {"agree": 2, "disagree": 0, "too_close_to_tell": 1}, "mean_difference": 0.2, "mean_absolute_difference_as_percent_of_the_mean_size": 13.2, "mean_absolute_difference_in_changes_between_members_as_percent_of_their_mean_size": 12.5}, "HSE06 against r²SCAN+rVV10": {"on_each_member's_sign": {"agree": 3, "disagree": 0}, "on_each_pair's_order": {"agree": 2, "disagree": 0, "too_close_to_tell": 1}, "mean_difference": 0.33, "mean_absolute_difference_as_percent_of_the_mean_size": 21.9, "mean_absolute_difference_in_changes_between_members_as_percent_of_their_mean_size": 22.2}}}, {"quantity": "the rise of the vacuum level over the slab's inside, in eV", "methods_and_checks": ["r²SCAN+rVV10, on the lowest structures that a search on learned potentials and DFT's relaxations found. A mean or a change counts from the starting surface. RPBE, rev-vdW-DF2 and HSE06 are single points on the r²SCAN+rVV10 structures and lattice, and of those only rev-vdW-DF2 has dispersion. The cell keeps the untreated lattice, so a modified layer can be strained. Energies have no zero-point, thermal or spin–orbit terms, and none is a barrier. These values haven't been checked against measurements. A rebuilt layer's shift of levels depends on the structure that its search ended in, which all the methods share. In 76 such layers a second search moved it by a mean 22% (0.24 eV) in r²SCAN+rVV10, and by up to 2 eV, with a change of sign. It moved 78 plain overlayers' shifts by a mean 4%, and seven of those by 0.05 to 0.5 eV."], "members": [{"member": "F", "r²SCAN+rVV10": 0.62, "RPBE": 0.62, "rev-vdW-DF2": 0.6, "HSE06": 0.66}, {"member": "Cl", "r²SCAN+rVV10": 0.73, "RPBE": 0.76, "rev-vdW-DF2": 0.66, "HSE06": 0.74}, {"member": "Br", "r²SCAN+rVV10": 0.6, "RPBE": 0.62, "rev-vdW-DF2": 0.5, "HSE06": 0.61}], "agreement": {"margin": 0.03, "all methods": {"on_each_member's_sign": {"agree": 3, "disagree": 0}, "on_each_pair's_order": {"agree": 2, "disagree": 0, "too_close_to_tell": 1}}, "RPBE against r²SCAN+rVV10": {"on_each_member's_sign": {"agree": 3, "disagree": 0}, "on_each_pair's_order": {"agree": 2, "disagree": 0, "too_close_to_tell": 1}, "mean_difference": 0.0167, "mean_absolute_difference_as_percent_of_the_mean_size": 2.6, "mean_absolute_difference_in_changes_between_members_as_percent_of_their_mean_size": 23.1}, "rev-vdW-DF2 against r²SCAN+rVV10": {"on_each_member's_sign": {"agree": 3, "disagree": 0}, "on_each_pair's_order": {"agree": 2, "disagree": 0, "too_close_to_tell": 1}, "mean_difference": -0.0633, "mean_absolute_difference_as_percent_of_the_mean_size": 9.7, "mean_absolute_difference_in_changes_between_members_as_percent_of_their_mean_size": 61.5}, "HSE06 against r²SCAN+rVV10": {"on_each_member's_sign": {"agree": 3, "disagree": 0}, "on_each_pair's_order": {"agree": 2, "disagree": 0, "too_close_to_tell": 1}, "mean_difference": 0.02, "mean_absolute_difference_as_percent_of_the_mean_size": 3.1, "mean_absolute_difference_in_changes_between_members_as_percent_of_their_mean_size": 23.1}}}, {"quantity": "the energy to take off TiX₄(g), in eV", "methods_and_checks": ["r²SCAN+rVV10. Each value is one local removal from the lowest structure that a search found, with ligands from within 5 Å. What stays behind was only relaxed, so a value is an upper bound, and can jump by several eV between members with the atom that was within reach and how well its hole heals. All the methods share those structures, so their agreement doesn't make such a jump a trend in etching. None has been checked against a measurement. RPBE, rev-vdW-DF2 and HSE06 are single points on the r²SCAN+rVV10 structures and lattice, and of those only rev-vdW-DF2 has dispersion. The cell keeps the untreated lattice, so a modified layer can be strained. Energies have no zero-point, thermal or spin–orbit terms, and none is a barrier."], "members": [{"member": "F", "note": "Bonds cut: 5 Ti–O and 5 Ti–F. It had 1 of its 4 ligands, and took 3 from other atoms. With the rest in its lowest known form it would be 4.79 eV in r²SCAN+rVV10.", "r²SCAN+rVV10": 6.6, "RPBE": 3.06, "rev-vdW-DF2": 5.45, "HSE06": 5.4}, {"member": "Br", "note": "Bonds cut: 6 Ti–O and 6 Ti–Br. It had none of its 4 ligands, and took 4 from other atoms.", "r²SCAN+rVV10": 4.12, "RPBE": 0.62, "rev-vdW-DF2": 3.33, "HSE06": 2.65}], "agreement": {"margin": 0.03, "all methods": {"on_each_member's_sign": {"agree": 2, "disagree": 0}, "on_each_pair's_order": {"agree": 1, "disagree": 0}}, "RPBE against r²SCAN+rVV10": {"on_each_member's_sign": {"agree": 2, "disagree": 0}, "on_each_pair's_order": {"agree": 1, "disagree": 0}, "mean_difference": -3.52, "mean_absolute_difference_as_percent_of_the_mean_size": 65.7, "mean_absolute_difference_in_changes_between_members_as_percent_of_their_mean_size": 1.6}, "rev-vdW-DF2 against r²SCAN+rVV10": {"on_each_member's_sign": {"agree": 2, "disagree": 0}, "on_each_pair's_order": {"agree": 1, "disagree": 0}, "mean_difference": -0.97, "mean_absolute_difference_as_percent_of_the_mean_size": 18.1, "mean_absolute_difference_in_changes_between_members_as_percent_of_their_mean_size": 14.5}, "HSE06 against r²SCAN+rVV10": {"on_each_member's_sign": {"agree": 2, "disagree": 0}, "on_each_pair's_order": {"agree": 1, "disagree": 0}, "mean_difference": -1.33, "mean_absolute_difference_as_percent_of_the_mean_size": 24.9, "mean_absolute_difference_in_changes_between_members_as_percent_of_their_mean_size": 10.9}}}]}